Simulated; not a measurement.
{"material": "I-42d CuBSe₂(103) on Pnnm RuAs₂(001)", "family": "junctions of semiconductors and insulators", "design": {"substrate": "RuAs2", "film": "CuBSe2", "fit": 1}, "method": "One abrupt interface between two stoichiometric slabs in vacuum, at 0 K, with the film strained to the substrate. Indices are on the axes of each space group's standard setting. Each crystal was relaxed beforehand in r²SCAN+rVV10 in VASP. The learned potential PET-MAD ranked its faces and endings, and with D3 chose the arrangement, and but for magnetic metals and some other magnets set the film's thinning and inner displacements and each slab's far face, which DFT holds as they are. r²SCAN+rVV10 in our DFT code (PAW, 480 eV, dipole correction) relaxed up to 6 Å on each side of the interface, and the same atoms of each slab alone, for up to three pairs of endings. The values are those of the pair with the highest work of separation less the cost of its two cuts, which is the potential's less what the bare slabs gain in DFT. Band edges are those of the unstrained bulk crystals in HSE06, plus any spin–orbit shift from r²SCAN in VASP, lined up by the atoms' potentials in each slab's middle, and followed to the interface along any field there.", "check_against_measurements": {"summary": "The valence offsets were compared with published measurements on 103 pairs, whatever face was measured, and the conduction offsets on 40, many of them derived from measured gaps. They were 0.91 and 0.93 eV off (root mean square). Half of the valence offsets were within 0.38 eV, but 19 missed by over 1 eV, and the worst by 3.9 eV. Sorted afterwards, those with a face that is said to be made neutral by a partly filled plane, or with a warning of a field, did no better than predicting no change, and those with a gap of over 6 eV were about 1.2 eV off. The work and the dipole are unchecked. About a fifth of the library was added after this comparison: most of its magnets, ordered alloys and semimetals, every crystal of over 24 atoms, and those with Pr, Nd or a noble gas.", "properties": {"valence offset": {"bar": "missed, with a mean error in a change of 0.92 eV, against a bar of 0.35 and 1.76 for predicting no change", "least_change_taken_as_resolved": "0.95 eV"}, "conduction offset": {"bar": "missed, with a mean error in a change of 0.70 eV, against a bar of 0.35 and 1.42 for predicting no change", "least_change_taken_as_resolved": "0.95 eV"}}}, "known_limit": "Our DFT code often warns that a k-mesh, which is shifted off Γ, lacks the crystal's symmetry. For 107 bulk crystals with that warning, the HSE06 gaps were within 0.1 eV of VASP's. Its effect on the slabs is untested.", "warnings": ["Nothing tests how far the two crystals would react in time, or whether this interface could be grown. Other faces, endings or oxygen contents can give very different values."], "caution": "Some of these results are doubtful; see the notes after them.", "substrate": {"formula": "RuAs2", "space_group": "Pnnm", "lattice_lengths_A": [5.427, 6.193, 2.992], "face": "(001)", "cells_in_the_ending": 1, "outer_planes_before_relaxing": "RuAs₂, RuAs₂ at 1.5 Å, RuAs₂ at 3.0 Å", "on_the_relaxed_bare_face": "each element's outermost atom lies at a depth of 0.0 Å for As and 0.1 Å for Ru", "hse06_gap_eV": 1.0, "r2scan_rvv10_gap_without_spin_orbit_coupling_eV": 0.62, "spin_orbit_coupling_included": true, "bare_ionisation_energy_eV": 5.23, "bare_electron_affinity_eV": 4.23}, "film": {"formula": "CuBSe2", "space_group": "I-42d", "lattice_lengths_A": [5.273, 5.273, 9.643], "face": "(103)", "cells_in_the_ending": 1, "outer_planes_before_relaxing": "Cu, Se at 0.3 Å, CuSe at 0.8 Å, B at 1.4 Å", "on_the_relaxed_bare_face": "each element's outermost atom lies at a depth of 0.0 Å for Se, 0.5 Å for Cu and 1.5 Å for B", "note": "The lattice lengths are the unstrained crystal's, and the bare levels the strained film's.", "hse06_gap_eV": 2.34, "r2scan_rvv10_gap_without_spin_orbit_coupling_eV": 1.66, "spin_orbit_coupling_included": true, "bare_ionisation_energy_eV": 5.62, "bare_electron_affinity_eV": 3.27}, "fit": "2 cells of CuBSe₂(103) on 3 of RuAs₂(001), with [010] along [100], in 100.8 Å² and 247 atoms; the film is strained by +2.9% and +0.3% in the plane and −1.3% along its normal", "values": {"valence_offset_eV": -0.28, "conduction_offset_eV": 1.07, "work_of_separation_J_per_m2": 1.21, "shortest_distance_across_A": 2.29, "interface_dipole_eV": 0.11, "alignment": "straddling (type I), with the lower conduction edge in RuAs₂ and the higher valence edge in RuAs₂"}, "standard_errors": {}, "definitions": {"valence_offset_eV": "The film's valence edge less the substrate's.", "conduction_offset_eV": "The film's conduction edge less the substrate's.", "work_of_separation_J_per_m2": "The energy to part the interface into two relaxed slabs, with the film still strained.", "shortest_distance_across_A": "The shortest distance between an atom of the substrate and one of the film.", "interface_dipole_eV": "How far joining raises the film's levels against the substrate's, from where a common vacuum level puts them."}, "search": ["the learned potential PET-MAD, with D3's dispersion, relaxed 32 placings of 2 pairs of endings, and has a work of separation of 1.27 J/m² for this one", "RuAs₂ ends, before relaxing and in one cell of its face, in RuAs₂, RuAs₂ at 1.5 Å, RuAs₂ at 3.0 Å", "CuBSe₂ ends, before relaxing and in one cell of its face, in Cu, Se at 0.3 Å, CuSe at 0.8 Å, B at 1.4 Å"], "other_endings": ["in the same DFT with CuBSe₂ ending in Se, B at 0.5 Å, Se at 0.8 Å, B at 1.2 Å, which ranks 0.21 J/m² behind: valence offset −0.11 eV, conduction offset +1.23 eV, dipole +0.82 eV and work of separation 1.00 J/m², with a bare ionisation energy of 6.17 eV for CuBSe₂ and B–As nearest across (its joined cell's furthest atom, of Se, moved 0.60 Å; less sure, for next to no gap in the joined cell and states deep in a bare slab's gap)"], "bonding": "shortest distance across 2.29 Å (Cu–As, the film's atom first); contacts within 1.17 times their covalent radii and 0.7 Å of both atoms' shortest: Cu–As 5.0 per nm² at 2.29–2.49 Å, Se–As 1.0 per nm² at 2.41 Å, B–Ru 1.0 per nm² at 2.47 Å, Se–Ru 3.0 per nm² at 2.48–2.66 Å, Cu–Ru 3.0 per nm² at 2.65–2.72 Å", "structure": {"cell_A": [[5.427, 0.0, 0.0], [0.0, 18.578, 0.0], [0.0, 0.0, 56.0]], "symbols": "Ru As As Ru As As Ru As As Ru As As Ru As As Ru As As Ru As As Ru As As Ru As As Ru As As Ru As As Ru As As Ru As As Ru As As Ru As As Ru As As Ru As As Ru As As Ru As As Ru As As Ru As As Ru As As Ru As As Ru As As Ru As As Ru As As Ru As As Ru As As Ru As As Ru As As Ru As As Ru As As Ru As As Ru As As Ru As As Ru As As Ru As As Ru As As Ru As As Ru As As Ru As As Ru As As Ru As As Ru As As Ru As As Se B Se B Se Cu Se Cu Se B Se B Se Cu Se Cu Se B Se B Se Cu Se Cu Se B Se B Se Cu Se Cu Se B Se B Se Cu Se Cu Se B Se B Se Cu Se Cu Se B Se B Se Cu Se Cu Se B Se B Se Cu Se Cu Se B Se B Se Cu Se Cu Se B Se B Se Cu Se Cu Se B Se B Se Cu Se Cu Se B Se B Se Cu Se Cu Se B Se B Se Cu Se Cu Se B Se B Se Cu Se Cu", "substrate_atoms": 135, "positions_from_the_learned_potential_A": [[5.43, 18.58, 7.66], [4.55, 3.95, 7.55], [0.89, 2.24, 7.55], [2.72, 3.1, 9.01], [1.79, 5.37, 8.96], [3.64, 0.83, 8.96], [0.0, 0.0, 10.51], [4.51, 3.93, 10.49], [0.92, 2.26, 10.49], [2.71, 3.1, 11.97], [1.79, 5.37, 11.98], [3.65, 0.83, 11.98], [0.0, 0.0, 13.47], [4.5, 3.92, 13.47], [0.93, 2.27, 13.47], [2.71, 3.1, 14.97], [1.79, 5.37, 14.97], [3.64, 0.83, 14.97], [0.0, 0.0, 16.47], [4.5, 3.92, 16.47], [0.93, 2.27, 16.47], [2.71, 3.1, 17.96], [1.79, 5.37, 17.96], [3.64, 0.83, 17.96], [0.0, 0.0, 19.46], [4.5, 3.92, 19.46], [0.93, 2.27, 19.46], [2.71, 3.1, 20.95], [1.79, 5.37, 20.95], [3.64, 0.83, 20.95], [0.0, 0.0, 22.45], [4.5, 3.92, 22.45], [0.93, 2.27, 22.45], [2.72, 3.09, 23.94], [1.79, 5.36, 23.97], [3.65, 0.84, 23.95], [5.43, 0.01, 25.43], [4.51, 3.92, 25.44], [0.95, 2.27, 25.46], [2.75, 3.08, 26.9], [1.81, 5.36, 27.11], [3.69, 0.82, 27.03], [0.01, 18.5, 28.41], [4.57, 3.95, 28.42], [1.02, 2.23, 28.5], [5.43, 6.19, 7.66], [4.55, 10.14, 7.55], [0.89, 8.43, 7.55], [2.72, 9.29, 9.01], [1.79, 11.56, 8.96], [3.64, 7.02, 8.96], [0.0, 6.19, 10.51], [4.51, 10.12, 10.49], [0.92, 8.45, 10.49], [2.71, 9.29, 11.97], [1.79, 11.56, 11.98], [3.65, 7.02, 11.98], [0.0, 6.19, 13.47], [4.5, 10.12, 13.47], [0.93, 8.46, 13.47], [2.71, 9.29, 14.97], [1.79, 11.56, 14.97], [3.64, 7.02, 14.97], [0.0, 6.19, 16.47], [4.5, 10.12, 16.47], [0.93, 8.46, 16.47], [2.71, 9.29, 17.96], [1.79, 11.56, 17.96], [3.64, 7.02, 17.96], [0.0, 6.19, 19.46], [4.5, 10.12, 19.46], [0.93, 8.46, 19.46], [2.71, 9.29, 20.95], [1.79, 11.56, 20.95], [3.64, 7.02, 20.95], [0.0, 6.19, 22.45], [4.5, 10.12, 22.45], [0.93, 8.46, 22.45], [2.71, 9.3, 23.94], [1.78, 11.56, 23.96], [3.65, 7.02, 23.95], [0.0, 6.19, 25.42], [4.5, 10.12, 25.43], [0.92, 8.46, 25.4], [2.7, 9.32, 26.91], [1.72, 11.58, 27.04], [3.66, 7.03, 26.93], [0.0, 6.3, 28.35], [4.48, 10.18, 28.42], [0.87, 8.48, 28.24], [5.43, 12.38, 7.66], [4.55, 16.33, 7.55], [0.89, 14.62, 7.55], [2.72, 15.48, 9.01], [1.79, 17.76, 8.96], [3.64, 13.21, 8.96], [0.0, 12.39, 10.51], [4.51, 16.31, 10.49], [0.92, 14.65, 10.49], [2.71, 15.48, 11.97], [1.79, 17.75, 11.98], [3.65, 13.21, 11.98], [0.0, 12.39, 13.47], [4.5, 16.31, 13.47], [0.93, 14.66, 13.47], [2.71, 15.48, 14.97], [1.79, 17.75, 14.97], [3.64, 13.21, 14.97], [0.0, 12.39, 16.47], [4.5, 16.31, 16.47], [0.93, 14.66, 16.47], [2.71, 15.48, 17.96], [1.79, 17.75, 17.96], [3.64, 13.21, 17.96], [0.0, 12.39, 19.46], [4.5, 16.31, 19.46], [0.93, 14.66, 19.46], [2.71, 15.48, 20.95], [1.79, 17.75, 20.95], [3.64, 13.21, 20.95], [0.0, 12.39, 22.45], [4.5, 16.31, 22.45], [0.93, 14.66, 22.45], [2.71, 15.48, 23.92], [1.79, 17.76, 23.94], [3.63, 13.21, 23.96], [5.41, 12.38, 25.44], [4.49, 16.32, 25.4], [0.88, 14.65, 25.36], [2.69, 15.47, 26.82], [1.77, 17.76, 26.93], [3.64, 13.19, 27.05], [0.01, 12.4, 28.56], [4.37, 16.31, 28.36], [0.8, 14.67, 28.11], [4.1, 6.07, 48.45], [3.15, 7.33, 47.43], [3.76, 9.24, 47.62], [0.23, 1.44, 46.57], [1.31, 3.12, 46.73], [5.32, 5.09, 46.64], [1.62, 6.86, 46.18], [5.38, 8.55, 45.9], [3.93, 1.28, 45.64], [2.66, 2.95, 45.15], [3.79, 4.64, 44.83], [2.66, 6.37, 44.47], [4.02, 7.92, 44.03], [5.4, 0.63, 43.85], [1.58, 2.38, 43.47], [5.39, 4.11, 43.15], [1.32, 6.07, 42.92], [5.38, 7.61, 42.47], [1.04, 9.38, 42.12], [2.68, 1.85, 41.78], [4.03, 3.4, 41.33], [2.69, 5.36, 41.08], [4.29, 7.12, 40.77], [2.69, 8.88, 40.45], [1.32, 1.56, 40.21], [5.38, 3.1, 39.76], [1.04, 4.86, 39.42], [5.39, 6.62, 39.07], [1.31, 8.17, 38.62], [2.69, 0.85, 38.38], [4.29, 2.6, 38.06], [2.69, 4.36, 37.75], [4.03, 6.33, 37.5], [2.67, 7.87, 37.05], [1.04, 0.35, 36.71], [5.39, 2.11, 36.36], [1.31, 3.65, 35.91], [5.4, 5.62, 35.67], [1.58, 7.38, 35.35], [0.0, 9.16, 35.09], [4.04, 1.82, 34.79], [2.67, 3.37, 34.39], [3.76, 5.11, 34.01], [2.68, 6.86, 33.67], [4.01, 8.44, 33.31], [0.01, 1.04, 32.92], [1.52, 2.84, 32.75], [5.32, 4.56, 32.24], [1.24, 6.56, 32.14], [5.3, 8.06, 31.75], [3.89, 0.64, 31.19], [2.64, 2.29, 31.14], [3.6, 3.96, 30.63], [1.96, 5.7, 29.98], [4.15, 7.3, 30.25], [2.71, 9.13, 29.61], [1.39, 15.36, 48.45], [0.43, 16.62, 47.43], [1.04, 18.53, 47.62], [2.94, 10.73, 46.57], [4.03, 12.41, 46.73], [2.61, 14.38, 46.64], [4.33, 16.15, 46.18], [2.66, 17.84, 45.9], [1.22, 10.57, 45.64], [5.38, 12.24, 45.15], [1.08, 13.93, 44.83], [5.37, 15.66, 44.47], [1.31, 17.21, 44.03], [2.69, 9.92, 43.85], [4.29, 11.67, 43.47], [2.68, 13.4, 43.15], [4.03, 15.36, 42.92], [2.67, 16.9, 42.47], [3.76, 0.09, 42.12], [5.39, 11.14, 41.78], [1.31, 12.68, 41.33], [5.4, 14.65, 41.08], [1.58, 16.41, 40.77], [5.4, 18.17, 40.45], [4.03, 10.84, 40.21], [2.67, 12.39, 39.76], [3.76, 14.15, 39.42], [2.68, 15.91, 39.07], [4.03, 17.46, 38.62], [5.4, 10.14, 38.38], [1.58, 11.89, 38.06], [5.4, 13.65, 37.75], [1.32, 15.62, 37.5], [5.38, 17.16, 37.05], [3.76, 9.64, 36.71], [2.68, 11.39, 36.36], [4.03, 12.94, 35.91], [2.69, 14.91, 35.67], [4.29, 16.67, 35.35], [2.75, 18.46, 35.15], [1.32, 11.1, 34.76], [5.36, 12.62, 34.29], [1.04, 14.39, 33.99], [0.01, 16.18, 33.67], [1.4, 17.74, 33.34], [2.67, 10.37, 32.91], [4.29, 12.07, 32.52], [2.82, 13.95, 32.49], [4.07, 15.91, 32.1], [2.72, 17.53, 31.73], [1.06, 9.82, 31.24], [0.14, 11.69, 30.84], [1.47, 13.13, 30.5], [0.11, 15.24, 30.36], [1.68, 17.09, 30.07], [1.28, 0.95, 30.4]], "relaxed_positions_A": [[5.43, 18.58, 7.66], [4.55, 3.95, 7.55], [0.89, 2.24, 7.55], [2.72, 3.1, 9.01], [1.79, 5.37, 8.96], [3.64, 0.83, 8.96], [0.0, 0.0, 10.51], [4.51, 3.93, 10.49], [0.92, 2.26, 10.49], [2.71, 3.1, 11.97], [1.79, 5.37, 11.98], [3.65, 0.83, 11.98], [0.0, 0.0, 13.47], [4.5, 3.92, 13.47], [0.93, 2.27, 13.47], [2.71, 3.1, 14.97], [1.79, 5.37, 14.97], [3.64, 0.83, 14.97], [0.0, 0.0, 16.47], [4.5, 3.92, 16.47], [0.93, 2.27, 16.47], [2.71, 3.1, 17.96], [1.79, 5.37, 17.96], [3.64, 0.83, 17.96], [0.0, 0.0, 19.46], [4.5, 3.92, 19.46], [0.93, 2.27, 19.46], [2.71, 3.1, 20.95], [1.79, 5.37, 20.95], [3.64, 0.83, 20.95], [0.0, 0.0, 22.45], [4.5, 3.92, 22.45], [0.93, 2.27, 22.45], [2.72, 3.09, 23.95], [1.79, 5.36, 23.96], [3.65, 0.83, 23.95], [5.43, -0.0, 25.43], [4.52, 3.92, 25.43], [0.95, 2.27, 25.46], [2.77, 3.07, 26.92], [1.81, 5.35, 27.08], [3.71, 0.82, 27.01], [0.07, 18.47, 28.38], [4.6, 3.94, 28.43], [1.05, 2.22, 28.51], [5.43, 6.19, 7.66], [4.55, 10.14, 7.55], [0.89, 8.43, 7.55], [2.72, 9.29, 9.01], [1.79, 11.56, 8.96], [3.64, 7.02, 8.96], [0.0, 6.19, 10.51], [4.51, 10.12, 10.49], [0.92, 8.45, 10.49], [2.71, 9.29, 11.97], [1.79, 11.56, 11.98], [3.65, 7.02, 11.98], [0.0, 6.19, 13.47], [4.5, 10.12, 13.47], [0.93, 8.46, 13.47], [2.71, 9.29, 14.97], [1.79, 11.56, 14.97], [3.64, 7.02, 14.97], [0.0, 6.19, 16.47], [4.5, 10.12, 16.47], [0.93, 8.46, 16.47], [2.71, 9.29, 17.96], [1.79, 11.56, 17.96], [3.64, 7.02, 17.96], [0.0, 6.19, 19.46], [4.5, 10.12, 19.46], [0.93, 8.46, 19.46], [2.71, 9.29, 20.95], [1.79, 11.56, 20.95], [3.64, 7.02, 20.95], [0.0, 6.19, 22.45], [4.5, 10.12, 22.45], [0.93, 8.46, 22.45], [2.71, 9.3, 23.95], [1.78, 11.56, 23.97], [3.64, 7.01, 23.96], [0.01, 6.19, 25.41], [4.5, 10.11, 25.45], [0.92, 8.45, 25.4], [2.7, 9.33, 26.93], [1.72, 11.58, 27.06], [3.65, 7.03, 26.94], [0.02, 6.31, 28.34], [4.43, 10.16, 28.5], [0.84, 8.5, 28.26], [5.43, 12.38, 7.66], [4.55, 16.33, 7.55], [0.89, 14.62, 7.55], [2.72, 15.48, 9.01], [1.79, 17.76, 8.96], [3.64, 13.21, 8.96], [0.0, 12.39, 10.51], [4.51, 16.31, 10.49], [0.92, 14.65, 10.49], [2.71, 15.48, 11.97], [1.79, 17.75, 11.98], [3.65, 13.21, 11.98], [0.0, 12.39, 13.47], [4.5, 16.31, 13.47], [0.93, 14.66, 13.47], [2.71, 15.48, 14.97], [1.79, 17.75, 14.97], [3.64, 13.21, 14.97], [0.0, 12.39, 16.47], [4.5, 16.31, 16.47], [0.93, 14.66, 16.47], [2.71, 15.48, 17.96], [1.79, 17.75, 17.96], [3.64, 13.21, 17.96], [0.0, 12.39, 19.46], [4.5, 16.31, 19.46], [0.93, 14.66, 19.46], [2.71, 15.48, 20.95], [1.79, 17.75, 20.95], [3.64, 13.21, 20.95], [0.0, 12.39, 22.45], [4.5, 16.31, 22.45], [0.93, 14.66, 22.45], [2.71, 15.47, 23.92], [1.79, 17.76, 23.94], [3.63, 13.2, 23.95], [5.41, 12.38, 25.46], [4.5, 16.32, 25.4], [0.89, 14.65, 25.34], [2.72, 15.45, 26.8], [1.8, 17.75, 26.91], [3.65, 13.2, 27.03], [0.01, 12.42, 28.56], [4.36, 16.28, 28.44], [0.81, 14.74, 28.09], [4.08, 6.07, 48.49], [3.12, 7.32, 47.47], [3.73, 9.24, 47.65], [0.2, 1.44, 46.6], [1.29, 3.12, 46.77], [5.29, 5.09, 46.67], [1.59, 6.86, 46.22], [5.35, 8.55, 45.93], [3.9, 1.28, 45.68], [2.64, 2.95, 45.19], [3.76, 4.64, 44.87], [2.63, 6.37, 44.5], [4.0, 7.92, 44.07], [5.37, 0.63, 43.89], [1.55, 2.38, 43.5], [5.36, 4.11, 43.18], [1.29, 6.07, 42.95], [5.36, 7.61, 42.51], [1.02, 9.38, 42.16], [2.65, 1.85, 41.82], [4.0, 3.39, 41.37], [2.66, 5.36, 41.12], [4.26, 7.12, 40.81], [2.66, 8.87, 40.49], [1.29, 1.55, 40.25], [5.36, 3.1, 39.8], [1.02, 4.86, 39.45], [5.36, 6.62, 39.11], [1.29, 8.17, 38.66], [2.66, 0.85, 38.41], [4.26, 2.6, 38.1], [2.66, 4.36, 37.78], [4.0, 6.33, 37.54], [2.64, 7.87, 37.09], [1.02, 0.34, 36.74], [5.36, 2.1, 36.4], [1.29, 3.65, 35.95], [5.38, 5.62, 35.7], [1.55, 7.38, 35.39], [-0.02, 9.15, 35.12], [4.01, 1.82, 34.83], [2.64, 3.37, 34.42], [3.73, 5.11, 34.05], [2.64, 6.86, 33.7], [3.99, 8.43, 33.33], [-0.06, 1.08, 32.96], [1.5, 2.85, 32.75], [5.26, 4.52, 32.26], [1.23, 6.54, 32.19], [5.31, 8.06, 31.78], [3.83, 0.67, 31.21], [2.53, 2.31, 31.05], [3.57, 3.97, 30.61], [2.11, 5.98, 29.98], [4.2, 7.25, 30.27], [2.69, 9.0, 29.62], [1.36, 15.36, 48.49], [0.41, 16.61, 47.47], [1.02, 18.53, 47.65], [2.92, 10.73, 46.6], [4.0, 12.41, 46.77], [2.58, 14.38, 46.67], [4.3, 16.15, 46.22], [2.64, 17.84, 45.93], [1.19, 10.57, 45.68], [5.35, 12.24, 45.19], [1.05, 13.93, 44.87], [5.34, 15.66, 44.5], [1.28, 17.21, 44.07], [2.66, 9.91, 43.89], [4.26, 11.67, 43.5], [2.65, 13.4, 43.18], [4.0, 15.36, 42.95], [2.64, 16.9, 42.51], [3.73, 0.09, 42.16], [5.36, 11.13, 41.82], [1.29, 12.68, 41.37], [5.38, 14.65, 41.12], [1.55, 16.41, 40.81], [5.37, 18.16, 40.49], [4.0, 10.84, 40.25], [2.64, 12.39, 39.8], [3.73, 14.15, 39.45], [2.65, 15.91, 39.11], [4.0, 17.46, 38.66], [5.38, 10.14, 38.41], [1.55, 11.89, 38.1], [5.37, 13.65, 37.78], [1.29, 15.62, 37.54], [5.36, 17.16, 37.09], [3.73, 9.63, 36.74], [2.65, 11.39, 36.4], [4.0, 12.94, 35.95], [2.66, 14.91, 35.7], [4.26, 16.67, 35.39], [2.72, 18.45, 35.16], [1.29, 11.11, 34.79], [5.34, 12.63, 34.32], [1.02, 14.4, 34.0], [-0.03, 16.2, 33.69], [1.36, 17.75, 33.35], [2.67, 10.37, 32.97], [4.28, 12.08, 32.53], [2.78, 13.96, 32.45], [4.05, 15.94, 32.11], [2.68, 17.55, 31.71], [1.07, 9.79, 31.29], [0.16, 11.63, 30.9], [1.46, 13.05, 30.49], [0.1, 15.2, 30.35], [1.6, 17.13, 30.08], [0.9, 1.17, 30.54]], "largest_force_eV_per_A": 0.055}, "notes_on_the_results": {"warnings": ["Alone, the slab of RuAs₂ has states deep in its gap, as a face that isn't fully reconstructed does. Its bare levels, the dipole and the work may therefore be far from a real surface's, and so may the line-up where the crystals hardly bond.", "The joined cell has next to no gap in r²SCAN, so the offsets depend on how the states there are filled.", "The joined cell has rearranged, moving an atom of Cu in CuBSe₂ by 1.7 Å, and another search could end elsewhere."]}, "run_times": ["structure search with the learned potential PET-MAD and D3 (247 atoms): 767 s on 16 vCPUs (AMD EPYC).", "r²SCAN+rVV10 potentials and edges of a bulk crystal in our DFT code, 2 runs (6 to 8 atoms): 9 s each on 16 vCPUs (AMD EPYC).", "HSE06 band edges of a bulk crystal in our DFT code, 2 runs (6 to 8 atoms): 8 to 15 s each on 16 vCPUs (AMD EPYC).", "r²SCAN+rVV10 relaxation of a slab in our DFT code, 6 runs (112 to 247 atoms): 398 to 6,414 s each on 16 vCPUs (Intel Xeon).", "r²SCAN+rVV10 single point of a slab in our DFT code, 5 runs (112 to 247 atoms): 145 to 1,884 s each on 16 vCPUs (Intel Xeon)."]}